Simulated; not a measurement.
{"property": "cleavage with guests", "host": "Cu", "host_structure": "fcc", "plane": "(1 1 1)", "guest": "Mo on Cu sites", "coverage": "4.52 per nm², which is 1 in 4 of the plane's own cells", "series": ["The cleavage of fcc Cu on (1 1 1), with guests on Cu sites, 1 in 4 cells", "The cleavage of fcc Cu on (1 1 1), with Mo on Cu sites"], "definition": "The guests lie in an ordered sheet at the cut. The work of separation is the energy to part the crystal at a cut, per unit area, and so is the sum of the two new faces' energies. The rigid one moves the two sides apart with no atom relaxed, and the traction is its slope with the opening. The relaxed work's change for each guest is the guest's energy on the new face less that in the crystal, which is the segregation energy in Rice and Wang's theory of embrittlement. A negative one weakens the crystal. The number of guests is fixed, as in a fast fracture, and every cell is neutral. The relaxed work takes them from their lowest form in the crystal to their lowest on a face, and the rigid one parts the crystal as it has relaxed around them. The rigid values are those of one cut. The cut one layer further along, or one that leaves the guests on the other half, can be weaker. Other defects of the same atoms in the crystal, such as an interstitial guest beside a vacancy, weren't searched, and may be lower. The z axis is the plane's normal, so a slab's upper face is (1 1 1).", "method": "r²SCAN in VASP 6.6.1 (a patched build), on 28 sites that are 14.4 Å thick, in a cell of 5.05 × 5.05 Å at 60°, with about 12.5 Å of vacuum once they're apart. The learned potential PET-MAD ranked the plane's cuts, of which r²SCAN's lowest was taken, and searched the clean faces for a reconstruction in this cell. It then relaxed the guest from the faces' outermost Cu sites, and from each sort of Cu site in the crystal, in 22 relaxations. r²SCAN relaxed the lowest forms, and every value and structure here is DFT's. In the crystal the plane's lattice and the cell's lean were held, and its height relaxed on the coarser mesh, so the traction at no opening isn't quite zero. Moments were tried with the guest in the crystal and on a face. Proposed forms in which a layer peels off, or a whole dense plane of a clean face slides onto other sites, were left out, since in a metastable crystal they begin another phase. The slab's middle, with 4 of its atoms, was held as in the crystal. The rest was relaxed on 36 k-points, and the energy is on 108 k-points, with Methfessel–Paxton smearing of 0.3 eV and, where its faces differ, a dipole correction. A relaxation had that only if the slab has a gap and its two vacuum levels differ by over 1 eV. The closed cell has the same points in the plane, and its cut was opened by lengthening its third vector, with fewer points along that as it opens, which can move the curve's tail by up to 3% of the work. All values are from plane waves to 600 eV and the PAW datasets Cu_GW and Mo_sv_GW. Stresses were corrected for the basis's Pulay stress. The clean cells were run without spin. PBEsol, RPBE and r²SCAN+rVV10 repeated the key energies, and the traction at r²SCAN's peak, as single points on its structures, strained to their own lattices, but for r²SCAN+rVV10, which is on r²SCAN's. The other functionals had the starting moments of r²SCAN's magnetic states, and tried no others. Bader's charges are from critic2. Neighbours are listed out to 3.08 Å, or to 1.22 times the nearest one's distance if that is more, and gaps are those on the k-mesh. There is no spin–orbit coupling, zero-point motion or temperature.", "known_errors": "On the cases calculated so far, the main method missed its check against published measurements, most of them taken from abstracts or at second hand: against solutes' measured enthalpies of segregation to elements' surfaces, the sign was right in 63 of 69. The size was off by 85% (0.33 eV) at the median of 30, and typically 1.7 times the measured one, and the order was right in 87% of the pairs whose measurements differ by over 30%. In a few tests, a finer k-mesh, a thicker slab or single points in a second code, our DFT code, moved a guest's change in the relaxed work by about 0.01 eV, or under 1% of its cell's work. A harder search of 9 random cases moved none by over 0.01 eV. Those forms are included, but a face, or a guest on a site, may have a lower one too. The changes in the rigid work and the traction depend far more on the guest's form, and on how it lies to the cut: with N in AlN, two equally low forms give the first as 0.0 and −1.0 eV. ", "doubts": ["Some of these results are doubtful; see the notes after them."], "change_in_the_relaxed_work_eV_per_guest": {"r2SCAN": 0.01, "PBEsol": 0.26, "RPBE": 0.29, "r2SCAN+rVV10": 0.02}, "agreement_on_that_change": "A method is within 0.03 eV of zero, so the sign is unsure. The methods span 0.28 eV, or 193% of their mean size.", "change_in_the_relaxed_work_percent": {"r2SCAN": 0.1, "PBEsol": 5.7, "RPBE": 9.1, "r2SCAN+rVV10": 0.4}, "change_in_the_rigid_work_eV_per_guest": {"r2SCAN": 0.08, "PBEsol": 0.25, "RPBE": 0.3, "r2SCAN+rVV10": 0.1}, "change_in_the_peak_traction_percent": {"r2SCAN": 2.4, "PBEsol": 6.7, "RPBE": 8.8, "r2SCAN+rVV10": 2.6}, "agreement_on_the_traction's_change": "The methods agree on the sign. They span 6.4 percentage points, or 125% of their mean size.", "relaxed_work_of_separation_J_per_m2": {"with_guests": {"r2SCAN": 3.15, "PBEsol": 3.47, "RPBE": 2.43, "r2SCAN+rVV10": 3.74}, "clean": {"r2SCAN": 3.14, "PBEsol": 3.29, "RPBE": 2.22, "r2SCAN+rVV10": 3.72}}, "peak_traction_GPa": {"with_guests": {"r2SCAN": 22.8, "PBEsol": 25.3, "RPBE": 18.9, "r2SCAN+rVV10": 24.7}, "clean": {"r2SCAN": 22.2, "PBEsol": 23.7, "RPBE": 17.3, "r2SCAN+rVV10": 24.0}}, "cut": {"bonds_broken_in_the_cell": "12 Cu–Cu of 2.53 Å", "outermost_atoms": "4 Cu on both faces", "gap_between_its_atomic_planes_ang": 2.06}, "perfect_crystal_r2SCAN": {"space_group": "Fm-3m (225)", "conventional_cell_to_which_the_indices_refer": {"a_ang": 3.573}, "atoms": [{"element": "Cu", "neighbours_ang": "12 Cu at 2.527", "bader_charge_e": 0.0}]}, "guest_in_the_crystal_r2SCAN": {"distance_from_the_cut's_middle_ang": 1.08, "neighbours_ang": "6 Cu at 2.527, 6 Cu at 2.607", "bader_charge_e": 0.52, "moment_muB": 1.23, "expansion_along_the_normal_ang": 0.16, "starts_on_the_coarser_mesh": [{"start": "one of the search's", "energy_eV": 0.06, "distance_from_the_cut's_middle_ang": 1.07, "neighbours_ang": "6 Cu at 2.527, 6 Cu at 2.599"}, {"start": "a trial of moments", "ended": "as the one given"}], "structure": {"cell_ang": [[5.053, 0.0, 0.0], [2.527, 4.376, 0.0], [-2.527, -1.459, 14.605]], "atoms_ang": ["Cu 1.263 0.729 1.047", "Cu 2.521 1.456 3.155", "Cu 3.790 2.188 5.217", "Cu 5.050 2.916 7.289", "Cu 6.317 3.647 9.332", "Cu 7.568 4.369 11.411", "Cu 2.514 2.925 1.108", "Cu 3.790 3.653 3.155", "Cu 5.050 4.378 5.230", "Cu 6.317 5.109 7.289", "Cu 7.575 5.838 9.364", "Cu 8.844 6.579 11.411", "Cu 10.107 7.294 13.562", "Cu 3.790 0.715 1.108", "Cu 5.059 1.456 3.155", "Cu 6.317 2.185 5.230", "Cu 7.583 2.916 7.289", "Cu 8.844 3.641 9.364", "Cu 10.119 4.369 11.411", "Cu 11.370 5.106 13.562", "Cu 5.066 2.925 1.108", "Cu 6.317 3.647 3.187", "Cu 7.583 4.378 5.230", "Cu 8.844 5.106 7.301", "Cu 10.112 5.838 9.364", "Cu 11.370 6.565 11.471", "Cu 12.634 7.294 13.562", "Mo 8.844 5.106 13.562"]}}, "guest_on_a_face_r2SCAN": {"face": "upper", "height_over_the_host's_outermost_atom_ang": 0.27, "neighbours_ang": "6 Cu at 2.541, 3 Cu at 2.730", "bader_charge_e": 0.47, "moment_muB": 1.92, "work_function_eV": {"upper_face": 4.6, "lower_face": 4.85}, "moment_muB_per_cell": 2.97, "starts_on_the_coarser_mesh": [{"start": "one of the search's", "energy_eV": 0.29, "face": "upper", "height_over_the_host's_outermost_atom_ang": 0.08, "neighbours_ang": "6 Cu at 2.528, 3 Cu at 2.606"}, {"start": "a trial of moments", "ended": "as the one given"}], "structure": {"cell_ang": [[5.053, 0.0, 0.0], [2.527, 4.376, 0.0], [0.0, 0.0, 24.9]], "atoms_ang": ["Cu 1.263 0.728 6.297", "Cu 2.527 1.457 8.338", "Cu 3.790 2.187 10.386", "Cu 5.053 2.916 12.439", "Cu 6.317 3.646 14.507", "Cu 7.590 4.381 16.559", "Cu 2.527 2.916 6.296", "Cu 3.790 3.645 8.338", "Cu 5.054 4.375 10.387", "Cu 6.317 5.104 12.439", "Cu 7.578 5.835 14.496", "Cu 8.843 6.551 16.559", "Cu 10.107 7.293 18.607", "Cu 3.790 0.728 6.296", "Cu 5.053 1.457 8.338", "Cu 6.317 2.187 10.387", "Cu 7.580 2.916 12.439", "Cu 8.843 3.644 14.496", "Cu 10.096 4.381 16.559", "Cu 11.370 5.104 18.607", "Cu 5.053 2.916 6.296", "Cu 6.317 3.646 8.337", "Cu 7.580 4.375 10.387", "Cu 8.843 5.104 12.439", "Cu 10.109 5.835 14.496", "Cu 11.370 6.563 16.548", "Cu 12.634 7.293 18.607", "Mo 8.843 5.104 18.874"]}}, "clean_slab_r2SCAN": {"work_function_eV": 4.85, "largest_move_from_the_crystal's_sites_ang": 0.03}, "rigid_opening_with_guests_r2SCAN": {"columns": ["opening_ang", "energy_J_per_m2", "traction_GPa", "largest_moment_muB"], "rows": ["0 | 0.0 | 0.2 | 1.23", "0.25 | 0.28 | 18.9 | 1.4", "0.45 | 0.709 | 22.7 | 1.5", "0.49 | 0.799 | 22.8 | 1.52", "0.65 | 1.16 | 21.9 | 1.58", "0.9 | 1.667 | 18.3 | 1.66", "1.4 | 2.388 | 10.8 | 1.74", "2.2 | 2.939 | 3.83 | 1.76", "apart | 3.209 | – | 1.75"]}, "rigid_opening_clean_r2SCAN": {"columns": ["opening_ang", "energy_J_per_m2", "traction_GPa"], "rows": ["0 | 0.0 | -0.19", "0.25 | 0.274 | 18.7", "0.45 | 0.694 | 22.2", "0.65 | 1.133 | 21.2", "0.9 | 1.622 | 17.8", "1.4 | 2.318 | 10.5", "2.2 | 2.866 | 4.09", "apart | 3.148 | –"]}, "notes_on_the_results": {"doubts": ["From either of two starts, a single point for PBEsol's value kept under half the moments of the state that it repeats, so it may be another magnetic state's."]}, "run_times": ["r²SCAN relaxation of the crystal, in VASP (1 atoms): 227 s on 16 vCPUs (AMD EPYC).", "a search of cuts and their faces on the learned potential PET-MAD (7 atoms): 66 s on 16 vCPUs (Intel Xeon).", "r²SCAN relaxation of a slab, in VASP (7 atoms): 104 s on 16 vCPUs (AMD EPYC).", "r²SCAN relaxation of a slab, from a shake, in VASP (7 atoms): 236 s on 16 vCPUs (AMD EPYC).", "a search of faces in a wider cell on the learned potential PET-MAD (28 atoms): 185 s on 16 vCPUs (AMD EPYC).", "r²SCAN relaxation of a slab, in VASP, 3 runs (28 atoms): 208 to 2,132 s each on 32 vCPUs (AMD EPYC).", "r²SCAN relaxation of a slab, from a shake, in VASP (28 atoms): 1,334 s on 32 vCPUs (AMD EPYC).", "a search of a guest's sites on the learned potential PET-MAD (28 atoms): 111 s on 16 vCPUs (Intel Xeon).", "r²SCAN single point of the closed cell, in VASP, 3 runs (28 atoms): 262 to 2,048 s each on 32 vCPUs (AMD EPYC, Intel Xeon).", "r²SCAN single point of a slab, in VASP, 4 runs (28 atoms): 342 to 1,978 s each on 32 vCPUs (AMD EPYC, Intel Xeon).", "r²SCAN single point of a partly opened cut, in VASP, 13 runs (28 atoms): 322 to 1,980 s each on 32 vCPUs (AMD EPYC, Intel Xeon).", "PBEsol relaxation of the crystal, in VASP (1 atoms): 38 s on 16 vCPUs (AMD EPYC).", "PBEsol single point of the closed cell, in VASP, 3 runs (28 atoms): 480 to 2,346 s each on 32 vCPUs (AMD EPYC).", "PBEsol single point of a slab, in VASP, 6 runs (28 atoms): 281 to 997 s each on 32 vCPUs (AMD EPYC, Intel Xeon).", "PBEsol single point of a partly opened cut, in VASP, 3 runs (28 atoms): 206 to 1,508 s each on 32 vCPUs (AMD EPYC).", "RPBE relaxation of the crystal, in VASP (1 atoms): 43 s on 16 vCPUs (AMD EPYC).", "RPBE single point of the closed cell, in VASP, 2 runs (28 atoms): 441 to 1,202 s each on 32 vCPUs (AMD EPYC).", "RPBE single point of a slab, in VASP, 4 runs (28 atoms): 289 to 902 s each on 32 vCPUs (AMD EPYC).", "RPBE single point of a partly opened cut, in VASP, 2 runs (28 atoms): 268 to 766 s each on 32 vCPUs (AMD EPYC, Intel Xeon).", "r²SCAN+rVV10 single point of the closed cell, in VASP, 2 runs (28 atoms): 982 to 1,890 s each on 32 vCPUs (AMD EPYC).", "r²SCAN+rVV10 single point of a slab, in VASP, 4 runs (28 atoms): 476 to 1,554 s each on 32 vCPUs (AMD EPYC, Intel Xeon).", "r²SCAN+rVV10 single point of a partly opened cut, in VASP, 2 runs (28 atoms): 475 to 1,524 s each on 32 vCPUs (AMD EPYC).", "r²SCAN relaxation of the crystal with its guest, in VASP, 2 runs (28 atoms): 517 to 1,141 s each on 32 vCPUs (AMD EPYC)."]}